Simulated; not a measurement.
{"material": "P-3m1 SrZn₂P₂(0001) on Fm-3m K₂Pt(111)", "family": "junctions of semiconductors and insulators", "design": {"substrate": "K2Pt", "film": "SrZn2P2", "fit": 1}, "method": "One abrupt interface between two stoichiometric slabs in vacuum, at 0 K, with the film strained to the substrate. Indices are on the axes of each space group's standard setting. Each crystal was relaxed beforehand in r²SCAN+rVV10 in VASP. The learned potential PET-MAD ranked its faces and endings, and with D3 chose the arrangement, and but for magnetic metals and some other magnets set the film's thinning and inner displacements and each slab's far face, which DFT holds as they are. r²SCAN+rVV10 in our DFT code (PAW, 480 eV, dipole correction) relaxed up to 6 Å on each side of the interface, and the same atoms of each slab alone, for up to three pairs of endings. The values are those of the pair with the highest work of separation less the cost of its two cuts, which is the potential's less what the bare slabs gain in DFT. Band edges are those of the unstrained bulk crystals in HSE06, plus any spin–orbit shift from r²SCAN in VASP, lined up by the atoms' potentials in each slab's middle, and followed to the interface along any field there.", "check_against_measurements": {"summary": "The valence offsets were compared with published measurements on 103 pairs, whatever face was measured, and the conduction offsets on 40, many of them derived from measured gaps. They were 0.91 and 0.93 eV off (root mean square). Half of the valence offsets were within 0.38 eV, but 19 missed by over 1 eV, and the worst by 3.9 eV. Sorted afterwards, those with a face that is said to be made neutral by a partly filled plane, or with a warning of a field, did no better than predicting no change, and those with a gap of over 6 eV were about 1.2 eV off. The work and the dipole are unchecked. About a fifth of the library was added after this comparison: most of its magnets, ordered alloys and semimetals, every crystal of over 24 atoms, and those with Pr, Nd or a noble gas.", "properties": {"valence offset": {"bar": "missed, with a mean error in a change of 0.92 eV, against a bar of 0.35 and 1.76 for predicting no change", "least_change_taken_as_resolved": "0.95 eV"}, "conduction offset": {"bar": "missed, with a mean error in a change of 0.70 eV, against a bar of 0.35 and 1.42 for predicting no change", "least_change_taken_as_resolved": "0.95 eV"}}}, "known_limit": "Our DFT code often warns that a k-mesh, which is shifted off Γ, lacks the crystal's symmetry. For 107 bulk crystals with that warning, the HSE06 gaps were within 0.1 eV of VASP's. Its effect on the slabs is untested.", "warnings": ["Nothing tests how far the two crystals would react in time, or whether this interface could be grown. Other faces, endings or oxygen contents can give very different values."], "substrate": {"formula": "K2Pt", "space_group": "Fm-3m", "lattice_lengths_A": [7.495, 7.495, 7.495], "face": "(111)", "cells_in_the_ending": 1, "outer_planes_before_relaxing": "K, Pt at 1.1 Å, K at 2.2 Å", "on_the_relaxed_bare_face": "each element's outermost atom lies at a depth of 0.0 Å for K and 1.1 Å for Pt", "hse06_gap_eV": 1.82, "r2scan_rvv10_gap_without_spin_orbit_coupling_eV": 1.55, "spin_orbit_coupling_included": true, "bare_ionisation_energy_eV": 3.04, "bare_electron_affinity_eV": 1.22}, "film": {"formula": "SrZn2P2", "space_group": "P-3m1", "lattice_lengths_A": [4.068, 4.068, 7.079], "face": "(0001)", "cells_in_the_ending": 1, "outer_planes_before_relaxing": "Zn, P at 0.7 Å, Sr at 2.6 Å", "on_the_relaxed_bare_face": "each element's outermost atom lies at a depth of 0.0 Å for Zn, 0.4 Å for P and 2.4 Å for Sr", "note": "The lattice lengths are the unstrained crystal's, and the bare levels the strained film's.", "hse06_gap_eV": 1.45, "r2scan_rvv10_gap_without_spin_orbit_coupling_eV": 1.05, "spin_orbit_coupling_included": true, "bare_ionisation_energy_eV": 4.91, "bare_electron_affinity_eV": 3.47}, "fit": "7 cells of SrZn₂P₂(0001) on 4 of K₂Pt(111), with [41-50] along [10-1], in 97.3 Å² and 212 atoms; the film is strained by −1.5% and −1.5% in the plane and +0.9% along its normal", "values": {"valence_offset_eV": 0.61, "conduction_offset_eV": 0.23, "work_of_separation_J_per_m2": 0.58, "shortest_distance_across_A": 2.58, "interface_dipole_eV": 2.48, "alignment": "staggered (type II), with the lower conduction edge in K₂Pt and the higher valence edge in SrZn₂P₂"}, "standard_errors": {}, "definitions": {"valence_offset_eV": "The film's valence edge less the substrate's.", "conduction_offset_eV": "The film's conduction edge less the substrate's.", "work_of_separation_J_per_m2": "The energy to part the interface into two relaxed slabs, with the film still strained.", "shortest_distance_across_A": "The shortest distance between an atom of the substrate and one of the film.", "interface_dipole_eV": "How far joining raises the film's levels against the substrate's, from where a common vacuum level puts them."}, "search": ["the learned potential PET-MAD, with D3's dispersion, relaxed 32 placings, and has a work of separation of 0.65 J/m² for this one", "K₂Pt ends, before relaxing and in one cell of its face, in K, Pt at 1.1 Å, K at 2.2 Å", "SrZn₂P₂ ends, before relaxing and in one cell of its face, in Zn, P at 0.7 Å, Sr at 2.6 Å"], "other_endings": [], "bonding": "shortest distance across 2.58 Å (Zn–Pt, the film's atom first); contacts within 1.17 times their covalent radii and 0.7 Å of both atoms' shortest: Zn–Pt 3.1 per nm² at 2.58 Å, Zn–K 3.1 per nm² at 2.89–2.92 Å, P–K 7.2 per nm² at 3.14–3.45 Å", "structure": {"cell_A": [[10.6, 0.0, 0.0], [-5.3, 9.18, 0.0], [0.0, 0.0, 67.2]], "symbols": "K Pt K K Pt K K Pt K K Pt K K Pt K K Pt K K Pt K K Pt K K Pt K K Pt K K Pt K K Pt K K Pt K K Pt K K Pt K K Pt K K Pt K K Pt K K Pt K K Pt K K Pt K K Pt K K Pt K K Pt K Zn P Sr P Zn Zn P Sr P Zn Zn P Sr P Zn Zn P Sr P Zn Zn P Sr P Zn Zn P Sr P Zn Zn P Sr P Zn Zn P Sr P Zn Zn P Sr P Zn Zn P Sr P Zn Zn P Sr P Zn Zn P Sr P Zn Zn P Sr P Zn Zn P Sr P Zn Zn P Sr P Zn Zn P Sr P Zn Zn P Sr P Zn Zn P Sr P Zn Zn P Sr P Zn Zn P Sr P Zn Zn P Sr P Zn Zn P Sr P Zn Zn P Sr P Zn Zn P Sr P Zn Zn P Sr P Zn Zn P Sr P Zn Zn P Sr P Zn Zn P Sr P Zn", "substrate_atoms": 72, "positions_from_the_learned_potential_A": [[0.01, 0.01, 7.63], [2.66, 1.54, 8.78], [0.01, 3.07, 9.86], [2.65, 1.53, 12.02], [0.0, 3.06, 13.08], [0.0, 0.0, 14.17], [0.0, 3.06, 16.33], [0.0, 0.0, 17.41], [2.65, 1.53, 18.49], [0.0, 0.0, 20.66], [2.65, 1.53, 21.74], [0.0, 3.06, 22.82], [2.65, 1.53, 24.98], [-0.0, 3.06, 26.07], [5.28, 9.14, 27.12], [0.03, 3.06, 29.24], [5.27, 9.14, 30.45], [2.62, 1.63, 30.95], [-2.64, 4.6, 7.63], [0.01, 6.13, 8.78], [-2.64, 7.66, 9.86], [0.0, 6.12, 12.02], [-2.65, 7.65, 13.08], [-2.65, 4.59, 14.17], [-2.65, 7.65, 16.33], [-2.65, 4.59, 17.41], [-0.0, 6.12, 18.49], [-2.65, 4.59, 20.66], [0.0, 6.12, 21.74], [-2.65, 7.65, 22.82], [0.0, 6.12, 24.98], [-2.65, 7.65, 26.07], [-2.66, 4.62, 27.12], [-2.57, 7.71, 29.32], [-2.63, 4.62, 30.47], [-0.04, 6.04, 30.96], [5.31, 0.01, 7.63], [7.96, 1.54, 8.78], [5.31, 3.07, 9.86], [7.95, 1.53, 12.02], [5.3, 3.06, 13.08], [5.3, 0.0, 14.17], [5.3, 3.06, 16.33], [5.3, 0.0, 17.41], [7.95, 1.53, 18.49], [5.3, 0.0, 20.66], [7.95, 1.53, 21.74], [5.3, 3.06, 22.82], [7.95, 1.53, 24.98], [5.3, 3.06, 26.07], [0.01, 9.18, 27.1], [5.33, 2.96, 29.35], [-0.02, 9.17, 30.32], [8.04, 1.5, 30.93], [2.66, 4.6, 7.63], [5.31, 6.13, 8.78], [2.66, 7.66, 9.86], [5.3, 6.12, 12.02], [2.65, 7.65, 13.08], [2.65, 4.59, 14.17], [2.65, 7.65, 16.33], [2.65, 4.59, 17.41], [5.3, 6.12, 18.49], [2.65, 4.59, 20.66], [5.3, 6.12, 21.74], [2.65, 7.65, 22.82], [5.3, 6.12, 24.98], [2.65, 7.65, 26.07], [2.69, 4.59, 27.15], [2.56, 7.66, 29.36], [2.71, 4.58, 30.57], [5.33, 6.11, 30.42], [5.45, 6.08, 59.57], [-2.88, 5.64, 59.21], [-3.64, 7.83, 57.13], [5.45, 6.08, 55.17], [-2.88, 5.64, 54.5], [5.45, 6.08, 52.65], [-2.88, 5.64, 51.97], [-3.63, 7.83, 50.0], [5.45, 6.08, 48.03], [-2.88, 5.64, 47.35], [5.45, 6.08, 45.51], [-2.88, 5.64, 44.83], [-3.63, 7.83, 42.86], [5.45, 6.08, 40.88], [-2.88, 5.64, 40.2], [5.45, 6.08, 38.36], [-2.89, 5.65, 37.69], [-3.67, 7.79, 35.67], [5.42, 6.1, 33.56], [-2.93, 5.52, 32.88], [1.66, 4.77, 59.57], [3.94, 4.33, 59.21], [3.18, 6.52, 57.13], [1.67, 4.77, 55.17], [3.94, 4.33, 54.5], [1.66, 4.77, 52.65], [3.94, 4.33, 51.97], [3.18, 6.52, 50.0], [1.67, 4.77, 48.03], [3.94, 4.33, 47.35], [1.66, 4.77, 45.51], [3.94, 4.33, 44.83], [3.18, 6.52, 42.86], [1.67, 4.77, 40.88], [3.94, 4.33, 40.2], [1.66, 4.77, 38.36], [3.94, 4.34, 37.68], [3.22, 6.51, 35.68], [1.6, 4.81, 33.69], [3.82, 4.4, 32.9], [4.69, 2.15, 59.57], [6.96, 1.71, 59.21], [6.21, 3.9, 57.13], [4.69, 2.15, 55.17], [6.97, 1.71, 54.5], [4.69, 2.15, 52.65], [6.96, 1.71, 51.97], [6.21, 3.9, 50.0], [4.69, 2.15, 48.03], [6.97, 1.71, 47.35], [4.69, 2.15, 45.51], [6.96, 1.71, 44.83], [6.21, 3.9, 42.86], [4.69, 2.15, 40.88], [6.97, 1.71, 40.2], [4.69, 2.15, 38.36], [6.97, 1.72, 37.67], [6.18, 3.95, 35.68], [4.63, 2.2, 33.66], [6.86, 1.69, 33.55], [8.48, 3.46, 59.57], [0.15, 3.02, 59.21], [-0.61, 5.21, 57.13], [8.48, 3.46, 55.17], [0.15, 3.02, 54.5], [8.48, 3.46, 52.65], [0.15, 3.02, 51.97], [-0.61, 5.21, 50.0], [8.48, 3.46, 48.03], [0.15, 3.02, 47.35], [8.48, 3.46, 45.51], [0.15, 3.02, 44.83], [-0.61, 5.21, 42.86], [8.48, 3.46, 40.88], [0.15, 3.02, 40.2], [8.48, 3.46, 38.36], [0.15, 3.02, 37.69], [-0.66, 5.19, 35.75], [8.47, 3.4, 33.71], [0.14, 3.02, 33.33], [0.91, 0.83, 59.57], [3.18, 0.4, 59.21], [2.42, 2.58, 57.13], [0.91, 0.84, 55.17], [3.18, 0.4, 54.5], [0.91, 0.84, 52.65], [3.18, 0.4, 51.97], [2.42, 2.58, 50.0], [0.91, 0.84, 48.03], [3.18, 0.4, 47.35], [0.91, 0.84, 45.51], [3.18, 0.4, 44.83], [2.42, 2.58, 42.86], [0.91, 0.84, 40.88], [3.18, 0.4, 40.2], [0.91, 0.84, 38.36], [3.16, 0.4, 37.67], [2.43, 2.63, 35.73], [0.98, 0.86, 33.71], [3.28, 0.31, 33.46], [-1.36, 7.39, 59.57], [0.91, 6.95, 59.21], [0.15, 9.14, 57.13], [-1.36, 7.39, 55.17], [0.91, 6.96, 54.5], [-1.37, 7.39, 52.65], [0.91, 6.96, 51.97], [0.15, 9.14, 50.0], [-1.36, 7.39, 48.03], [0.91, 6.96, 47.35], [-1.37, 7.39, 45.51], [0.91, 6.96, 44.83], [0.15, 9.14, 42.86], [-1.36, 7.39, 40.88], [0.91, 6.96, 40.2], [-1.37, 7.39, 38.36], [0.91, 6.95, 37.68], [0.14, 9.14, 35.82], [-1.39, 7.3, 33.7], [0.93, 7.07, 33.5], [2.42, 8.7, 59.57], [4.69, 8.26, 59.21], [9.24, 1.27, 57.13], [2.42, 8.7, 55.17], [4.7, 8.27, 54.5], [2.42, 8.7, 52.65], [4.69, 8.27, 51.97], [9.24, 1.27, 50.0], [2.42, 8.7, 48.03], [4.7, 8.27, 47.35], [2.42, 8.7, 45.51], [4.69, 8.27, 44.83], [9.24, 1.27, 42.86], [2.42, 8.7, 40.88], [4.7, 8.27, 40.2], [2.42, 8.7, 38.36], [4.69, 8.26, 37.69], [9.28, 1.24, 35.75], [2.49, 8.73, 33.68], [4.79, 8.35, 32.88]], "relaxed_positions_A": [[0.01, 0.01, 7.63], [2.66, 1.54, 8.78], [0.01, 3.07, 9.86], [2.65, 1.53, 12.02], [0.0, 3.06, 13.08], [0.0, 0.0, 14.17], [0.0, 3.06, 16.33], [0.0, 0.0, 17.41], [2.65, 1.53, 18.49], [0.0, 0.0, 20.66], [2.65, 1.53, 21.74], [0.0, 3.06, 22.82], [2.65, 1.53, 24.98], [0.0, 3.06, 26.07], [5.28, 9.14, 27.11], [0.03, 3.06, 29.25], [5.3, 9.13, 30.48], [2.63, 1.65, 30.9], [-2.64, 4.6, 7.63], [0.01, 6.13, 8.78], [-2.64, 7.66, 9.86], [0.0, 6.12, 12.02], [-2.65, 7.65, 13.08], [-2.65, 4.59, 14.17], [-2.65, 7.65, 16.33], [-2.65, 4.59, 17.41], [0.0, 6.12, 18.49], [-2.65, 4.59, 20.66], [0.0, 6.12, 21.74], [-2.65, 7.65, 22.82], [0.0, 6.12, 24.98], [-2.65, 7.65, 26.07], [-2.67, 4.62, 27.11], [-2.56, 7.71, 29.34], [-2.65, 4.62, 30.47], [-0.07, 6.02, 30.91], [5.31, 0.01, 7.63], [7.96, 1.54, 8.78], [5.31, 3.07, 9.86], [7.95, 1.53, 12.02], [5.3, 3.06, 13.08], [5.3, 0.0, 14.17], [5.3, 3.06, 16.33], [5.3, 0.0, 17.41], [7.95, 1.53, 18.49], [5.3, 0.0, 20.66], [7.95, 1.53, 21.74], [5.3, 3.06, 22.82], [7.95, 1.53, 24.98], [5.3, 3.06, 26.07], [0.0, 9.18, 27.12], [5.32, 2.96, 29.36], [-0.01, 9.17, 30.4], [8.07, 1.49, 30.87], [2.66, 4.6, 7.63], [5.31, 6.13, 8.78], [2.66, 7.66, 9.86], [5.3, 6.12, 12.02], [2.65, 7.65, 13.08], [2.65, 4.59, 14.17], [2.65, 7.65, 16.33], [2.65, 4.59, 17.41], [5.3, 6.12, 18.49], [2.65, 4.59, 20.66], [5.3, 6.12, 21.74], [2.65, 7.65, 22.82], [5.3, 6.12, 24.98], [2.65, 7.65, 26.07], [2.7, 4.59, 27.13], [2.56, 7.66, 29.36], [2.71, 4.6, 30.59], [5.33, 6.11, 30.4], [5.44, 6.08, 59.57], [-2.89, 5.64, 59.2], [-3.64, 7.83, 57.12], [5.44, 6.08, 55.16], [-2.88, 5.65, 54.49], [5.44, 6.08, 52.64], [-2.89, 5.65, 51.96], [-3.64, 7.83, 49.99], [5.44, 6.08, 48.02], [-2.88, 5.65, 47.34], [5.44, 6.08, 45.5], [-2.89, 5.65, 44.82], [-3.64, 7.83, 42.85], [5.44, 6.08, 40.88], [-2.88, 5.65, 40.2], [5.44, 6.08, 38.35], [-2.89, 5.65, 37.68], [-3.68, 7.8, 35.66], [5.43, 6.09, 33.54], [-2.92, 5.52, 32.87], [1.66, 4.77, 59.57], [3.93, 4.33, 59.2], [3.17, 6.52, 57.12], [1.66, 4.77, 55.16], [3.93, 4.34, 54.49], [1.66, 4.77, 52.64], [3.93, 4.34, 51.96], [3.17, 6.52, 49.99], [1.66, 4.77, 48.02], [3.93, 4.34, 47.34], [1.66, 4.77, 45.5], [3.93, 4.34, 44.82], [3.17, 6.52, 42.85], [1.66, 4.77, 40.88], [3.93, 4.34, 40.2], [1.66, 4.77, 38.35], [3.93, 4.34, 37.68], [3.22, 6.51, 35.66], [1.6, 4.81, 33.64], [3.83, 4.4, 32.91], [4.69, 2.15, 59.57], [6.96, 1.71, 59.2], [6.2, 3.9, 57.12], [4.69, 2.15, 55.16], [6.96, 1.71, 54.49], [4.68, 2.15, 52.64], [6.96, 1.71, 51.96], [6.2, 3.9, 49.99], [4.69, 2.15, 48.02], [6.96, 1.71, 47.34], [4.68, 2.15, 45.5], [6.96, 1.71, 44.82], [6.2, 3.9, 42.85], [4.69, 2.15, 40.88], [6.96, 1.71, 40.2], [4.68, 2.15, 38.35], [6.96, 1.72, 37.67], [6.18, 3.95, 35.66], [4.63, 2.2, 33.65], [6.85, 1.68, 33.49], [8.47, 3.46, 59.57], [0.14, 3.02, 59.2], [-0.61, 5.21, 57.12], [8.47, 3.46, 55.16], [0.14, 3.02, 54.49], [8.47, 3.46, 52.64], [0.14, 3.02, 51.96], [-0.61, 5.21, 49.99], [8.47, 3.46, 48.02], [0.14, 3.02, 47.34], [8.47, 3.46, 45.5], [0.14, 3.02, 44.82], [-0.61, 5.21, 42.85], [8.47, 3.46, 40.88], [0.14, 3.02, 40.2], [8.47, 3.46, 38.35], [0.14, 3.02, 37.68], [-0.66, 5.19, 35.72], [8.46, 3.4, 33.67], [0.14, 3.02, 33.31], [0.9, 0.84, 59.57], [3.17, 0.4, 59.2], [2.41, 2.59, 57.12], [0.9, 0.84, 55.16], [3.17, 0.4, 54.49], [0.9, 0.84, 52.64], [3.17, 0.4, 51.96], [2.41, 2.59, 49.99], [0.9, 0.84, 48.02], [3.17, 0.4, 47.34], [0.9, 0.84, 45.5], [3.17, 0.4, 44.82], [2.41, 2.59, 42.85], [0.9, 0.84, 40.88], [3.17, 0.4, 40.2], [0.9, 0.84, 38.35], [3.16, 0.4, 37.67], [2.43, 2.63, 35.71], [0.97, 0.86, 33.66], [3.28, 0.31, 33.41], [-1.37, 7.39, 59.57], [0.9, 6.96, 59.2], [0.14, 9.14, 57.12], [-1.37, 7.39, 55.16], [0.9, 6.96, 54.49], [-1.37, 7.39, 52.64], [0.9, 6.96, 51.96], [0.14, 9.14, 49.99], [-1.37, 7.4, 48.02], [0.9, 6.96, 47.34], [-1.37, 7.39, 45.5], [0.9, 6.96, 44.82], [0.14, 9.14, 42.85], [-1.37, 7.4, 40.88], [0.9, 6.96, 40.2], [-1.37, 7.39, 38.35], [0.91, 6.95, 37.67], [0.14, 9.14, 35.8], [-1.39, 7.31, 33.67], [0.92, 7.07, 33.45], [2.41, 8.7, 59.57], [4.69, 8.27, 59.2], [9.23, 1.27, 57.12], [2.42, 8.71, 55.16], [4.69, 8.27, 54.49], [2.41, 8.71, 52.64], [4.68, 8.27, 51.96], [9.23, 1.28, 49.99], [2.41, 8.71, 48.02], [4.69, 8.27, 47.34], [2.41, 8.71, 45.5], [4.68, 8.27, 44.82], [9.23, 1.28, 42.85], [2.41, 8.71, 40.88], [4.69, 8.27, 40.2], [2.41, 8.71, 38.35], [4.69, 8.26, 37.68], [9.27, 1.24, 35.73], [2.48, 8.74, 33.67], [4.78, 8.35, 32.88]], "largest_force_eV_per_A": 0.036}, "run_times": ["structure search with the learned potential PET-MAD and D3 (212 atoms): 281 s on 16 vCPUs (AMD EPYC).", "r²SCAN+rVV10 potentials and edges of a bulk crystal in our DFT code, 2 runs (3 to 5 atoms): 5 to 7 s each on 16 vCPUs (AMD EPYC).", "HSE06 band edges of a bulk crystal in our DFT code, 2 runs (3 to 5 atoms): 7 to 10 s each on 16 vCPUs (AMD EPYC, Intel Xeon).", "r²SCAN+rVV10 relaxation of a slab in our DFT code, 3 runs (72 to 212 atoms): 105 to 580 s each on 16 vCPUs (Intel Xeon).", "r²SCAN+rVV10 single point of a slab in our DFT code, 3 runs (72 to 212 atoms): 60 to 212 s each on 16 vCPUs (Intel Xeon)."]}